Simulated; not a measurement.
{"property": "segregation of a dopant, solute or vacancy to a planar fault", "host": "ZnSe", "host_structure": "zinc-blende", "fault": "intrinsic stacking fault on (1 1 1)", "guest": "Al on a site of Zn, at a charge of +1", "series": ["Guests on sites of Zn at the intrinsic stacking fault on (1 1 1) in zinc-blende ZnSe"], "definition": "A segregation energy is that of the cell with the guest at a site, less that with it at the reference, 12.7 Å from the fault's middle. A negative one means that the fault binds the guest. The cell has a uniform background of opposite charge, and no free carriers. The record is for this charge alone, which needn't be the stable one. The fault is polar: in r²SCAN an electron's potential energy steps by +0.013 eV across it, as the height rises towards the cation face. So a positive guest lies 0.013 eV higher anywhere below the fault, until free carriers screen the step. Its energies are shifted to count from the crystal on the other side, with the repeated cell's own field taken out. Every method takes r²SCAN's step, so they agree more than they otherwise would.", "method": "r²SCAN, with plane waves and PAW, in a fixed periodic cell of 192 sites, in which the faults lie 26 Å apart and the guest 13.9 Å from its images. The learned potential PET-MAD, which knows no charge, relaxed 20 starts, with the guest or its neighbours pushed off each site. r²SCAN relaxed every atom, from each ideal site, shaken and without symmetry. The plane waves faded out smoothly about a cutoff of 450 eV, with Gaussian smearing of 0.01 eV, and energies are taken to zero width. The k-mesh was 2×2×1, shifted off Γ. The DFT code's search for lower electronic states ran on each final structure, and included magnetic ones. HSE06 and PBEsol repeated the main sites as single points on r²SCAN's structures, at 300 and 300 eV. The structures were scaled by 0.994 for PBEsol, which brings the pure host to that functional's own volume. There is no spin–orbit coupling, and no vibration or temperature. Neighbours are listed out to 2.99 Å, or to 1.22 times the nearest one's distance if that is more.", "known_errors": "No segregation energy has been checked against a measurement. Wider or longer cells moved ten guests' energies by 0.003 eV (3%) on average, and at most by 0.019. A search with about three times the starts, and harder shakes, changed one of 32 cases drawn at random by over 0.01 eV: an interstitial H, by 0.08. None of those guests had a lone pair.", "segregation_energy_on_the_site_nearest_the_fault's_middle_eV": {"r2SCAN": -0.003, "HSE06": 0.0, "PBEsol": -0.005}, "agreement": "Every method is within 0.01 of zero.", "lowest_site_near_the_fault": {"height_ang": 3.69, "segregation_energy_eV": {"r2SCAN": -0.009, "HSE06": -0.01, "PBEsol": -0.01}}, "sites": [{"height_ang": 0.41, "segregation_energy_eV": {"r2SCAN": -0.003, "HSE06": 0.0, "PBEsol": -0.005}, "r2SCAN": {"without_the_guest": {"stacking": "hexagonal", "neighbours_ang": "4 Se at 2.457", "bader_charge_e": 0.84}, "neighbours_ang": "4 Se at 2.417", "move_off_the_site_ang": 0.01, "bader_charge_e": 2.25, "gap_on_a_mesh_that_misses_the_band_edges_eV": 2.54}}, {"height_ang": -2.87, "segregation_energy_eV": {"r2SCAN": 0.012, "HSE06": 0.016, "PBEsol": 0.011}, "r2SCAN": {"without_the_guest": {"stacking": "hexagonal", "neighbours_ang": "4 Se at 2.456", "bader_charge_e": 0.84}, "neighbours_ang": "4 Se at 2.417", "move_off_the_site_ang": 0.0, "bader_charge_e": 2.24, "gap_on_a_mesh_that_misses_the_band_edges_eV": 2.52}}, {"height_ang": 3.69, "segregation_energy_eV": {"r2SCAN": -0.009, "HSE06": -0.01, "PBEsol": -0.01}, "r2SCAN": {"without_the_guest": {"stacking": "cubic", "neighbours_ang": "4 Se at 2.454", "bader_charge_e": 0.84}, "neighbours_ang": "4 Se at 2.415", "move_off_the_site_ang": 0.01, "bader_charge_e": 2.25, "gap_on_a_mesh_that_misses_the_band_edges_eV": 2.54}}, {"height_ang": 10.23, "segregation_energy_eV": {"r2SCAN": 0.0}, "r2SCAN": {"without_the_guest": {"stacking": "cubic", "neighbours_ang": "4 Se at 2.454", "bader_charge_e": 0.84}, "neighbours_ang": "4 Se at 2.415", "move_off_the_site_ang": 0.0, "bader_charge_e": 2.24, "gap_on_a_mesh_that_misses_the_band_edges_eV": 2.48}}, {"height_ang": -12.69, "role": "the reference", "stands_at_eV": 0.013, "r2SCAN": {"without_the_guest": {"stacking": "cubic", "neighbours_ang": "4 Se at 2.454", "bader_charge_e": 0.84}, "neighbours_ang": "4 Se at 2.415", "move_off_the_site_ang": 0.0, "bader_charge_e": 2.24, "gap_on_a_mesh_that_misses_the_band_edges_eV": 2.46}}], "clean_fault_r2SCAN": {"energy_mJ_per_m2": 18.9, "expansion_along_the_normal_ang": 0.024, "volume_for_each_site_ang3": 22.77}, "perfect_crystal_r2SCAN": {"space_group": "F-43m (216)", "unstrained_cell_to_which_the_indices_refer": {"a_ang": 5.667, "b_ang": 5.667, "c_ang": 5.667, "alpha": 90.0, "beta": 90.0, "gamma": 90.0}, "bulk_modulus_at_fixed_shape_and_sites_GPa": 65, "unstrained_gap_eV": 1.88}, "structures_r2SCAN": {"about": "The atoms are those nearest the guest, in Å from it, with z along the fault's normal.", "cell_ang": [[12.021, -6.94, 0.0], [0.0, 13.88, 0.0], [0.0, 0.0, 26.197]], "at_a_height_of_0.41_ang": ["Al 0.000 0.000 0.000", "Se -1.972 -1.139 -0.807", "Se 0.000 2.278 -0.806", "Se 1.972 -1.138 -0.806", "Se 0.000 0.001 2.419", "Zn -4.035 0.033 0.030", "Zn 2.046 3.479 0.031", "Zn 4.036 0.033 0.031", "Zn -1.989 -3.511 0.031", "Zn 1.989 -3.511 0.031", "Zn -2.046 3.479 0.031", "Zn -2.041 -1.178 3.291", "Zn 0.000 2.307 -3.327", "Zn 0.000 2.358 3.291", "Zn 2.041 -1.178 3.291", "Zn -1.998 -1.153 -3.328", "Zn 1.998 -1.153 -3.327", "Se 0.000 0.000 -4.123"], "at_the_reference": ["Al 0.000 0.000 0.000", "Se 0.000 0.000 2.413", "Se 1.972 1.139 -0.807", "Se 0.000 -2.277 -0.807", "Se -1.972 1.138 -0.808", "Zn 4.035 -0.032 0.021", "Zn -2.046 -3.478 0.022", "Zn 2.045 -3.478 0.021", "Zn -4.035 -0.032 0.021", "Zn -1.989 3.510 0.021", "Zn 1.989 3.511 0.021", "Zn 2.043 -1.180 3.278", "Zn -2.044 -1.180 3.279", "Zn 0.000 -2.298 -3.323", "Zn 0.000 2.360 3.278", "Zn 1.990 1.149 -3.323", "Zn -1.990 1.149 -3.324"]}, "run_times": ["r²SCAN relaxation of the perfect crystal, in the DFT code (2 atoms): 9 s on 8 vCPUs (AMD EPYC).", "r²SCAN relaxation of a fault, with single points of it and of the perfect crystal, in the DFT code, 2 runs (16 to 28 atoms): 96 to 167 s each on 16 vCPUs (AMD EPYC).", "a search of a guest's sites and forms on the learned potential PET-MAD (192 atoms): 64 s on 16 vCPUs (Intel Xeon).", "r²SCAN runs of the wide cell without a guest, in the DFT code, 2 runs (192 atoms): 68 to 373 s each on 16 vCPUs (AMD EPYC, Intel Xeon).", "r²SCAN relaxation and single point of a guest at one site, in the DFT code, 5 runs (192 atoms): 601 to 1,750 s each on 16 vCPUs (AMD EPYC, Intel Xeon).", "HSE06 single points on r²SCAN's structures, in the DFT code (192 atoms): 3,887 s on 32 vCPUs (Intel Xeon).", "PBEsol search for the perfect crystal's volume, in the DFT code (2 atoms): 4 s on 8 vCPUs (AMD EPYC).", "PBEsol single points on r²SCAN's structures, in the DFT code, 4 runs (192 atoms): 206 to 520 s each on 16 vCPUs (AMD EPYC, AMD EPYC 9755, Intel Xeon, Intel Xeon 6975P-C)."]}